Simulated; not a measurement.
{"film": "amorphous Ga–Zn oxide (Ga:Zn = 2:1)", "defect": "one H in an oxygen vacancy", "series": "Single H atoms in oxygen vacancies in amorphous Ga–Zn oxide (Ga:Zn = 2:1), from site to site", "method": "Plane-wave PAW DFT in our DFT code, at the one k-point (¼, ¼, ¼) and at the film's own fixed lattice. r²SCAN found the structures, with the middle of a smooth cutoff at 330 eV in the searches and then at 540 eV. HSE06, DD-PBE0 and HISS are single points at those structures, at 510 eV. DD-PBE0 has 1/ε∞ = 0.313 of exact exchange, by the film's calculated ε∞, and HISS is a double range-separated hybrid. An even number of electrons was relaxed without spin, and then tested for a lower magnetic state in r²SCAN, but in the hybrids only at saddles with a narrow gap. \"HSE06, relaxed\" is no single point, but has each structure converged again in HSE06. At each charge DFT relaxed starting structures about the site, and for a full shell that stayed there a learned potential proposed more. The lowest form at the site was taken, which needn't be the lowest in the cell. Where hops were searched, it then settled, step by step, into any lower minimum that it reaches with its electrons kept, either over less than 0.2 eV or, if that minimum is no hop away, by a way no higher than its lowest hop. Values are for the settled form unless they say otherwise. Only forms with the H on metal were searched, and a hydroxyl beside trapped electrons may lie lower. Further electrons count as the defect's if a metal within 4.2 Å of the H has a good share of them, so their trap may be a new bond beside it. Some starts at −1 moved metals or an O by 1 to 3 Å to make room for one, and how fast such a form arises is unknown. The learned potential followed up only the first round of those starts, and only where that gave a new or lower form. A hop moves an O or H by over 1.5 Å to another site, or changes what an H is bonded to. It keeps any trapped electrons at every minimum and saddle on its way, and in r²SCAN has a barrier back of at least 0.15 eV. Its barrier is r²SCAN's highest saddle over the start, with no zero-point energy or correction for images. Where it has several, those within 0.1 eV of that one were tested too, and some lower ones, as where its prefactor is large. Its rate adds the waiting time over any of them that lengthens the wait by a quarter or more in some method. An untested one may still be the slowest. A rate is along that one way, and counts no time in any minimum but the start. A hop's end may fall further. A single hop may be undone, so these aren't the activation energies of diffusion. Climbing-image nudged elastic bands (NEBs) ran towards the likeliest neighbouring minima. A saddle was sought at each hump, and any that converged was relaxed down both sides, until saddles, or NEBs with no hump, joined the two ends, or a few rounds had run. The lowest hops found are given, with each sort of end in turn. Rates are from harmonic transition-state theory with quantum modes and no thermal expansion, times Skodje and Truhlar's tunnelling factor for a parabolic barrier. A prefactor is one saddle's rate divided by exp(−barrier/kT), so it includes the zero-point energy, which the barrier leaves out. Every method's rate has r²SCAN's prefactor, in which any other mode within 15 cm⁻¹ of zero counts as 15. The modes are the whole cell's, at the lower cutoff. Structures and charges are r²SCAN's. In, Ga and Zn count as bonded to O within 2.65, 2.35 and 2.5 Å, and to H within 2.45, 2.2 and 2.25. A bond to O is broken or made if it passes that by 0.15 Å on both sides. Coordinates are in Å from the O, the vacant site, the H or the middle of two H.", "film's_making": "The film is modelled by 8 cubic, periodic and stoichiometric cells of 168 atoms, with no surface and no hydrogen of their own. A learned potential cooled each from a melt, at 10 K/ps from 1,900 to 700 K, at no pressure. r²SCAN relaxed the cells to zero pressure, though a cube keeps a shear stress of about 1 GPa, and aged them: it put a vacancy (neutral, and +2) or a proton at each O, or a hydride beside each metal atom, relaxed, undid that and relaxed again, and kept any form that was over 0.04 eV lower with no O–O or metal–metal bond. A wider search can still find lower ones. A sputtered or ALD film isn't made so, and its structure may differ.", "known_errors": "At 34 sites r²SCAN's search was repeated with twice the effort and another seed. Of their 50 lowest barriers, 37 stayed within 0.05 eV. The rest moved by a median of 24%, and three several-fold, mostly as the defect began in another form. At the full cutoff and with opposite finite differences, 12 hops' r²SCAN prefactors moved by 0.08 of a decade (root mean square; 20%), but the harmonic approximation itself wasn't tested. Converged again in cells eight times as large, in r²SCAN at the lower cutoff, 61 barriers moved by 0.10 eV (root mean square; 12% of their mean), and most where the defect rearranges the film widely. Nine more had saddles whose filled level lay over r²SCAN's conduction edge or within 0.3 eV of it, and at least four of those ionised. Even with their electrons kept at the defect, the nine fell by 25% on average (17% in HSE06 at those structures), and two by over 75%. At the same structures, 31 r²SCAN barriers differed in VASP by 0.05 eV (root mean square; 6%). Against the RPA at the same structures, 36 barriers of defects with H were on average 12% lower in r²SCAN, and 7 to 8% in HSE06 and DD-PBE0, while HISS's scattered by 12%. For 24 of bare vacancies, the root mean square difference was 5% in HSE06 and DD-PBE0, 10% in r²SCAN and 14% in HISS.", "lab_check": "We found no measured barrier or rate that is known to be this defect's, so these values are unchecked. Models of films' anneals and transistors' drift that were built on like calculations have missed their tests against measurements.", "cell": {"atoms": "Ga48 Zn24 O96", "side_Å": 12.69, "film's_density_g/cm³": 5.08}, "site": "cell 3, site 101 (Ga3), an O that was chosen at random, apart from its cell's others", "charges": [{"charge": "+1", "start": {"vacant_O_site_in_the_perfect_film": {"its_metals_(and_how_many_O_each_has)": "Ga at 1.85 Å (4 O), Ga at 1.87 Å (4 O), Ga at 1.97 Å (5 O)", "Bader_charge_e": -1.32, "electron's_potential_energy_over_the_mean_at_O_eV": -0.68}, "hydrogen_is": "H on metal", "hydrogen": [{"nearest_O_Å": 2.583, "its_metals": "Ga at 1.61 Å (3 O), Ga at 1.95 Å (4 O)", "Bader_charge_e": -0.45}]}, "search": "36 relaxations at neighbouring places, 21 NEBs and 28 saddles", "hops": [{"hop": "from H on metal to a hydroxyl", "saddles_on_the_way": 3, "H_moves_Å": [1.76], "film's_change": {"furthest_move": "Zn by 1.42 Å", "move_over_0.5_Å": "5 Zn, 2 Ga and 8 O", "bonds_broken": "2 Ga–O and 8 Zn–O", "bonds_made": "3 Ga–O and 5 Zn–O"}, "saddle": {"its_unstable_mode_moves_most": "H", "hydrogen": [{"nearest_O_Å": 1.414, "next_O_Å": 2.48, "between_those_O_Å": 2.58, "nearest_O's_metals": "Ga at 1.85 Å (4 O), Ga at 1.97 Å (5 O), Zn at 2.30 Å (5 O)", "its_metals": "Ga at 1.80 Å (3 O), Ga at 1.81 Å (3 O)", "Bader_charge_e": -0.1}], "atoms_within_3.5_Å_of_the_moving_H_xyz": "H 0.00 0.00 0.00; O 0.97 0.90 -0.49; Ga -1.21 -0.22 -1.31; Ga 0.20 -1.70 0.60; O 0.20 -0.66 -2.39; Ga 1.39 1.81 1.07; O 1.79 -1.76 -0.38; Ga 1.95 -0.39 -1.62; O -1.63 1.60 -1.66; O 0.65 -1.59 2.37; O 0.18 1.81 2.53; Zn 0.19 2.70 -1.68; O -2.12 2.22 1.16; Zn -0.11 -0.03 3.41; O 0.59 3.35 0.33; O -0.46 -3.41 0.46; O -2.97 -0.91 -1.59", "imaginary_wavenumber_cm⁻¹": 1174}, "end": {"hydrogen_is": "a hydroxyl", "hydrogen": [{"nearest_O_Å": 0.966, "next_O_Å": 2.14, "between_those_O_Å": 2.59, "nearest_O's_metals": "Ga at 1.96 Å (6 O), Ga at 2.02 Å (5 O)", "Bader_charge_e": 0.56}], "trapped_electrons": {"in_a_bond_whose_level_is_mixed_with_r²SCAN's_highest_valence_state,_or_lies_under_it": "Ga with 3 O (and gains 0.64 e), Ga with 3 O (and gains 0.57 e)", "closest_of_those_metals": "Ga–Ga at 2.48 Å, against 3.06 in the perfect film"}}, "end_over_the_start_eV": {"r²SCAN": 0.35, "HSE06": 0.36, "DD-PBE0": 0.44, "HISS": 0.55, "HSE06, relaxed": 0.35}, "barrier_eV": {"r²SCAN": 1.4, "HSE06": 1.42, "DD-PBE0": 1.5, "HISS": 1.59, "HSE06, relaxed": 1.42}, "barrier's_range_across_methods": {"eV": 0.19, "percent_of_their_mean": 13}, "zero-point_change_eV": -0.06, "rates": {"100 °C": {"prefactor_THz": 110.0, "log10_of_the_rate_per_second": {"r²SCAN": -4.9, "HSE06": -5.2, "DD-PBE0": -6.2, "HISS": -7.4, "HSE06, relaxed": -5.2}, "range_in_decades": 2.5, "H's_rate_over_D's": 3.0}, "250 °C": {"prefactor_THz": 44.0, "log10_of_the_rate_per_second": {"r²SCAN": 0.1, "HSE06": -0.1, "DD-PBE0": -0.8, "HISS": -1.6, "HSE06, relaxed": -0.1}, "range_in_decades": 1.8, "H's_rate_over_D's": 2.0}, "400 °C": {"prefactor_THz": 31.0, "log10_of_the_rate_per_second": {"r²SCAN": 3.0, "HSE06": 2.8, "DD-PBE0": 2.3, "HISS": 1.6, "HSE06, relaxed": 2.8}, "range_in_decades": 1.4, "H's_rate_over_D's": 1.7}}}, {"hop": "from H on metal to a hydroxyl", "saddles_on_the_way": 2, "H_moves_Å": [2.3], "film's_change": {"furthest_move": "Zn by 1.42 Å", "move_over_0.5_Å": "1 Zn and 2 Ga", "bonds_broken": "2 Ga–O and 1 Zn–O", "bonds_made": "2 Zn–O"}, "saddle": {"its_unstable_mode_moves_most": "H", "hydrogen": [{"nearest_O_Å": 1.518, "its_metals": "Ga at 1.82 Å (3 O), Ga at 1.86 Å (3 O)", "Bader_charge_e": -0.16}], "atoms_within_3.5_Å_of_the_moving_H_xyz": "H 0.00 0.00 0.00; O 0.55 0.96 1.04; Ga 0.79 -1.63 0.08; Ga -0.62 -0.19 -1.74; Ga 1.94 1.65 0.11; Zn 0.55 -0.08 2.67; O 1.27 -1.71 1.83; O -1.08 1.60 -2.20; O 0.71 -0.80 -2.81; O -1.72 2.40 0.63; O 2.39 -1.66 -0.83; O 2.19 1.20 -1.73; Zn -2.27 0.88 1.83; O -1.29 -0.44 2.84; O -2.34 -0.94 -2.03; O 0.00 -3.26 -0.11; O -3.25 -0.45 0.63; O 1.08 3.23 -0.43", "imaginary_wavenumber_cm⁻¹": 1017}, "end": {"hydrogen_is": "a hydroxyl", "hydrogen": [{"nearest_O_Å": 0.992, "next_O_Å": 1.68, "between_those_O_Å": 2.65, "nearest_O's_metals": "Ga at 1.98 Å (4 O), Zn at 2.08 Å (4 O), Ga at 2.13 Å (4 O)", "Bader_charge_e": 0.62}], "trapped_electrons": {"in_a_bond_whose_level_is_mixed_with_r²SCAN's_highest_valence_state,_or_lies_under_it": "Ga with 3 O (and gains 0.61 e), Ga with 3 O (and gains 0.62 e)", "closest_of_those_metals": "Ga–Ga at 2.49 Å, against 3.06 in the perfect film"}}, "end_over_the_start_eV": {"r²SCAN": 0.17, "HSE06": 0.09, "DD-PBE0": 0.11, "HISS": 0.11, "HSE06, relaxed": 0.09}, "barrier_eV": {"r²SCAN": 1.72, "HSE06": 1.73, "DD-PBE0": 1.77, "HISS": 1.78, "HSE06, relaxed": 1.73}, "barrier's_range_across_methods": {"eV": 0.06, "percent_of_their_mean": 4}, "zero-point_change_eV": -0.05, "rates": {"100 °C": {"prefactor_THz": 290.0, "log10_of_the_rate_per_second": {"r²SCAN": -8.8, "HSE06": -8.9, "DD-PBE0": -9.5, "HISS": -9.6, "HSE06, relaxed": -8.9}, "range_in_decades": 0.9, "H's_rate_over_D's": 2.8}, "250 °C": {"prefactor_THz": 160.0, "log10_of_the_rate_per_second": {"r²SCAN": -2.4, "HSE06": -2.4, "DD-PBE0": -2.9, "HISS": -3.0, "HSE06, relaxed": -2.4}, "range_in_decades": 0.6, "H's_rate_over_D's": 2.0}, "400 °C": {"prefactor_THz": 130.0, "log10_of_the_rate_per_second": {"r²SCAN": 1.2, "HSE06": 1.2, "DD-PBE0": 0.8, "HISS": 0.7, "HSE06, relaxed": 1.2}, "range_in_decades": 0.5, "H's_rate_over_D's": 1.7}}}, {"hop": "H moves among the metals", "saddles_on_the_way": 3, "H_moves_Å": [2.37], "film's_change": {"furthest_move": "Ga by 1.26 Å", "move_over_0.5_Å": "2 Ga, 3 Zn and 6 O", "bonds_broken": "3 Zn–O", "bonds_made": "3 Ga–O and 5 Zn–O"}, "saddle": {"its_unstable_mode_moves_most": "H", "hydrogen": [{"nearest_O_Å": 2.294, "its_metals": "Ga at 1.69 Å (4 O), Zn at 1.84 Å (4 O)", "Bader_charge_e": -0.44}], "atoms_within_3.5_Å_of_the_moving_H_xyz": "H 0.00 0.00 0.00; Ga -0.96 -0.87 -1.07; Zn 0.65 1.54 -0.76; O -1.78 0.82 -1.19; O 2.30 0.00 0.09; O 0.51 -2.01 -1.37; O 1.04 2.18 1.18; Ga 2.18 -1.62 -0.79; O -1.77 1.05 1.98; Ga -2.65 1.28 0.35; Ga 2.17 0.84 1.88; O -2.41 -1.99 -0.51; Ga -0.37 2.20 2.40; O 0.70 0.59 3.25", "imaginary_wavenumber_cm⁻¹": 135}, "end": {"hydrogen_is": "H on metal", "hydrogen": [{"nearest_O_Å": 2.336, "its_metals": "Zn at 1.61 Å (3 O), Ga at 1.75 Å (4 O)", "Bader_charge_e": -0.44}]}, "end_over_the_start_eV": {"r²SCAN": 2.5, "HSE06": 2.56, "DD-PBE0": 2.56, "HISS": 2.68, "HSE06, relaxed": 2.55}, "barrier_eV": {"r²SCAN": 2.8, "HSE06": 2.81, "DD-PBE0": 2.81, "HISS": 2.91, "HSE06, relaxed": 2.8}, "barrier's_range_across_methods": {"eV": 0.11, "percent_of_their_mean": 4}, "zero-point_change_eV": -0.01, "rates": {"100 °C": {"prefactor_THz": 91.0, "log10_of_the_rate_per_second": {"r²SCAN": -23.9, "HSE06": -24.0, "DD-PBE0": -24.0, "HISS": -25.4, "HSE06, relaxed": -23.9}, "range_in_decades": 1.5, "H's_rate_over_D's": 1.1}, "250 °C": {"prefactor_THz": 94.0, "log10_of_the_rate_per_second": {"r²SCAN": -13.0, "HSE06": -13.1, "DD-PBE0": -13.1, "HISS": -14.1, "HSE06, relaxed": -13.0}, "range_in_decades": 1.1, "H's_rate_over_D's": 1.1}, "400 °C": {"prefactor_THz": 95.0, "log10_of_the_rate_per_second": {"r²SCAN": -7.0, "HSE06": -7.0, "DD-PBE0": -7.0, "HISS": -7.8, "HSE06, relaxed": -7.0}, "range_in_decades": 0.8, "H's_rate_over_D's": 1.1}}}]}], "note_on_the_runs": "A run of rough relaxations has up to four, with the time of all and the steps of the longest.", "run_times": ["rough r²SCAN relaxations of a search, in our DFT code, 9 runs (168 atoms): 452 to 775 s each on 4 vCPUs (AMD EPYC).", "rough r²SCAN bands, with their saddles and descents, in our DFT code, 21 runs (168 atoms): 156 to 10,684 s each on 4 vCPUs (AMD EPYC, Intel Xeon).", "r²SCAN saddle search and single point, in our DFT code, 3 runs (168 atoms): 180 to 594 s each on 8 vCPUs (AMD EPYC, Intel Xeon).", "single points in HSE06, DD-PBE0, HISS, with the search for lower states, in our DFT code, 6 runs (168 atoms): 39 to 55 s each on one H100.", "HSE06 saddle search and single point, in our DFT code, 3 runs (168 atoms): 27 to 38 s each on one H100.", "r²SCAN relaxation and single point, in our DFT code, 3 runs (168 atoms): 183 to 1,230 s each on 8 vCPUs (AMD EPYC, Intel Xeon).", "HSE06 relaxation and single point, in our DFT code, 3 runs (168 atoms): 29 to 35 s each on one H100.", "the whole cell's rough r²SCAN force constants, by finite differences, in our DFT code, 4 runs (168 atoms): 172 to 216 s each on one H100."]}